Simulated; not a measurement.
{"material": "P6₃/mcm Sc₅Si₃(10-10) on Pm-3m KZnF₃(110)", "family": "metals on semiconductors and insulators", "design": {"substrate": "KZnF3", "film": "Sc5Si3", "fit": 1}, "method": "One abrupt interface between two stoichiometric slabs in vacuum, at 0 K, with the film strained to the substrate. Indices are on the axes of each space group's standard setting. Each crystal was relaxed beforehand in r²SCAN+rVV10 in VASP. The learned potential PET-MAD ranked its faces and endings, and with D3 chose the arrangement, and but for magnetic metals and some other magnets set the film's thinning and inner displacements and each slab's far face, which DFT holds as they are. r²SCAN+rVV10 in our DFT code (PAW, 480 eV, dipole correction) relaxed up to 6 Å on each side of the interface, and the same atoms of each slab alone, for up to three pairs of endings. The values are those of the pair with the highest work of separation less the cost of its two cuts, which is the potential's less what the bare slabs gain in DFT. Band edges are those of the unstrained bulk crystals in HSE06, plus any spin–orbit shift from r²SCAN in VASP, lined up by the atoms' potentials in each slab's middle, and followed to the interface along any field there.", "check_against_measurements": {"summary": "The barriers were compared with published measurements on 249 pairs, whatever face was measured and with a pair's two barriers related by its measured gap, and were 0.45 eV off for electrons and 0.53 for holes (root mean square), with the largest misses on wide gaps. Their differences between two substrates under one metal beat predicting none, though for electrons only narrowly without the gaps of over 5 eV, but those between two metals on one substrate didn't: they were 0.44 eV off against 0.38, though 70% of those measured at 0.2 eV or more had the right sign. The works were compared with those of 62 pairs, mostly from liquid drops on ceramics or glass and then raised by 28% (the median by which the solid metals' calculated surface energies exceed their liquids' measured surface tensions), and were 0.76 J/m² too high on average, most of all on nitrides, SiC and diamond, and their differences were worse than predicting none (1.04 against 0.54 J/m²). The dipole is unchecked. Where two metals' barriers were calculated to differ by 0.65 eV or more, the measured difference was typically a third of that, so a ranking of metals is the calculation's, and may not hold in real contacts. The 25 electron barriers that were calculated at 0.6 eV or less, with 1.5 eV or more for holes, were 0.5 eV too low on average. About a fifth of the library was added after this comparison: most of its magnets, ordered alloys and semimetals, every crystal of over 24 atoms, and those with Pr, Nd or a noble gas. Eleven electron barriers with those metals, seven of them Cr's, were then 0.77 eV off, or 0.43 without Cr on BN, which was 2.2 eV too low. Three more were stopped unfinished.", "properties": {"electron barrier": {"bar": "missed, with an error in a change of substrate of 0.63 eV, against a bar of 0.40 and 1.31 for predicting no change", "least_change_taken_as_resolved": "0.65 eV"}, "hole barrier": {"bar": "missed, with an error in a change of substrate of 0.80 eV, against a bar of 0.40 and 1.71 for predicting no change", "least_change_taken_as_resolved": "0.8 eV"}}, "failed": {"a barrier's change between two metals on one substrate": "an error of 0.44 eV, against a bar of 0.40 and 0.38 for predicting no change", "work of separation": "an error in a change of 1.04 J/m², against a bar of 0.45 and 0.54 for predicting no change"}}, "known_limit": "Against measurements of liquid metals on crystals with a gap, this method's works of separation did worse than predicting no change. They are those of ideal, clean faces, and can be many times the measured ones, above all on diamond, SiC and nitrides.", "warnings": ["Nothing tests how far the two crystals would react in time, or whether this interface could be grown. Other faces, endings or oxygen contents can give very different values."], "caution": "Some of these results are doubtful; see the notes after them.", "substrate": {"formula": "KZnF3", "space_group": "Pm-3m", "lattice_lengths_A": [4.034, 4.034, 4.034], "face": "(110)", "cells_in_the_ending": 1, "outer_planes_before_relaxing": "F, KZnF at 1.4 Å, F₂ at 2.9 Å (the cut goes through a plane of F₂, and leaves it partly filled, with F)", "on_the_relaxed_bare_face": "each element's outermost atom lies at a depth of 0.0 Å for F, 1.0 Å for K and 1.2 Å for Zn", "hse06_gap_eV": 6.38, "r2scan_rvv10_gap_without_spin_orbit_coupling_eV": 4.61, "spin_orbit_coupling_included": true, "bare_ionisation_energy_eV": 9.13, "bare_electron_affinity_eV": 2.76}, "film": {"formula": "Sc5Si3", "space_group": "P6_3/mcm", "lattice_lengths_A": [7.882, 7.882, 5.826], "face": "(10-10)", "cells_in_the_ending": 1, "outer_planes_before_relaxing": "Sc₂, Sc₂ at 0.6 Å, Si₂ at 1.0 Å, Si₂ at 2.5 Å", "on_the_relaxed_bare_face": "each element's outermost atom lies at a depth of 0.0 Å for Sc and 0.7 Å for Si", "note": "The lattice lengths are the unstrained crystal's, and the bare levels the strained film's.", "bare_work_function_eV": 3.14}, "fit": "1 cell of Sc₅Si₃(10-10) on 2 of KZnF₃(110), with [0001] along [1-10], in 46.0 Å² and 102 atoms; the film is strained by +2.4% and −2.1% in the plane and −0.2% along its normal", "values": {"electron_barrier_eV": 0.98, "hole_barrier_eV": 5.4, "work_of_separation_J_per_m2": 2.14, "shortest_distance_across_A": 2.02, "interface_dipole_eV": -0.6}, "standard_errors": {"work_of_separation_J_per_m2": 0.02, "interface_dipole_eV": 0.75, "shortest_distance_across_A": 0.05}, "definitions": {"electron_barrier_eV": "The substrate's conduction edge less the Fermi level.", "hole_barrier_eV": "The Fermi level less the substrate's valence edge.", "work_of_separation_J_per_m2": "The energy to part the interface into two relaxed slabs, with the film still strained.", "shortest_distance_across_A": "The shortest distance between an atom of the substrate and one of the film.", "interface_dipole_eV": "How far joining raises the film's levels against the substrate's, from where a common vacuum level puts them.", "standard_errors": "Rough allowances for tied endings, a field in a slab, charge in r²SCAN's bands or a semimetal's gap on the k-mesh. They aren't statistical, and leave out the method's own error."}, "search": ["the learned potential PET-MAD, with D3's dispersion, relaxed 30 placings of 3 pairs of endings, and has a work of separation of 2.37 J/m² for this one", "KZnF₃ ends, before relaxing and in one cell of its face, in F, KZnF at 1.4 Å, F₂ at 2.9 Å (the cut goes through a plane of F₂, and leaves it partly filled, with F)", "Sc₅Si₃ ends, before relaxing and in one cell of its face, in Sc₂, Sc₂ at 0.6 Å, Si₂ at 1.0 Å, Si₂ at 2.5 Å"], "other_endings": ["in the same DFT with Sc₅Si₃ ending in Si₂, Sc₂ at 0.4 Å, Sc₂ at 1.0 Å, Sc₂Si₂ at 2.7 Å, which ranks 0.04 J/m² behind: electron barrier 0.98 eV, hole barrier 5.39 eV, dipole +0.90 eV and work of separation 2.11 J/m², with a bare work function of 4.64 eV for Sc₅Si₃ and Sc–F nearest across (its joined cell's furthest atom, of F, moved 2.77 Å; less sure, for a rearranged joined cell and the start of a reaction or of mixing)", "in the same DFT with Sc₅Si₃ ending in Sc₂Si₂, Sc₂ at 1.6 Å, Sc₂ at 2.3 Å, Si₂ at 2.7 Å, which ranks 0.76 J/m² behind: electron barrier 1.65 eV, hole barrier 4.72 eV, dipole −1.10 eV and work of separation 1.36 J/m², with a bare work function of 3.31 eV for Sc₅Si₃ and Sc–F nearest across (its joined cell's furthest atom, of F, moved 2.60 Å; less sure, for a rearranged joined cell)", "another pair of endings ties with the first, in this ranking or in the potential's alone, so its values could have come first"], "bonding": "shortest distance across 2.02 Å (Sc–F, the film's atom first); contacts within 1.17 times their covalent radii and 0.7 Å of both atoms' shortest: Sc–F 10.9 per nm² at 2.02–2.23 Å", "structure": {"cell_A": [[0.0, 5.706, 0.0], [-8.069, 0.0, 0.0], [0.0, 0.0, 46.08]], "symbols": "F K Zn F F F K Zn F F F K Zn F F F K Zn F F F K Zn F F F K Zn F F F K Zn F F F K Zn F F F K Zn F F F K Zn F F F K Zn F F F K Zn F F F K Zn F F F K Zn F F Sc Sc Si Si Sc Sc Sc Sc Si Si Si Si Sc Sc Sc Sc Sc Sc Si Si Sc Sc Sc Sc Si Si Si Si Sc Sc Sc Sc", "substrate_atoms": 70, "positions_from_the_learned_potential_A": [[-2.02, 4.29, 6.53], [-4.04, 5.52, 7.61], [-2.02, 2.87, 7.75], [-4.04, 2.56, 7.69], [-2.02, 1.28, 8.94], [-2.02, 4.13, 9.29], [-4.03, 2.81, 10.56], [-2.02, 5.7, 10.53], [-4.03, 0.02, 10.54], [-2.02, 4.28, 11.97], [-2.02, 1.43, 11.97], [-4.03, 0.0, 13.39], [-2.02, 2.85, 13.39], [-4.03, 2.85, 13.39], [-2.02, 1.43, 14.82], [-2.02, 4.28, 14.82], [-4.03, 2.85, 16.25], [-2.02, 0.0, 16.25], [-4.03, 0.0, 16.25], [-2.02, 4.28, 17.67], [-2.02, 1.43, 17.67], [-4.03, 0.0, 19.1], [-2.02, 2.85, 19.1], [-4.03, 2.85, 19.1], [-2.02, 1.43, 20.53], [-2.02, 4.28, 20.53], [-3.97, 2.86, 21.87], [-2.0, 5.7, 21.92], [-4.03, 0.08, 21.94], [-1.97, 4.36, 23.33], [-1.9, 1.45, 23.89], [-3.98, 5.56, 24.45], [-2.24, 2.28, 25.69], [-4.01, 2.83, 24.75], [-3.63, 5.14, 26.96], [-6.05, 4.29, 6.53], [-0.0, 5.52, 7.61], [-6.05, 2.87, 7.75], [-0.0, 2.56, 7.69], [-6.05, 1.28, 8.94], [-6.05, 4.13, 9.29], [-0.0, 2.81, 10.56], [-6.05, 5.7, 10.53], [-8.07, 0.02, 10.54], [-6.05, 4.28, 11.97], [-6.05, 1.43, 11.97], [0.0, 0.0, 13.39], [-6.05, 2.85, 13.39], [0.0, 2.85, 13.39], [-6.05, 1.43, 14.82], [-6.05, 4.28, 14.82], [0.0, 2.85, 16.25], [-6.05, 0.0, 16.25], [0.0, 0.0, 16.25], [-6.05, 4.28, 17.67], [-6.05, 1.43, 17.67], [0.0, 0.0, 19.1], [-6.05, 2.85, 19.1], [0.0, 2.85, 19.1], [-6.05, 1.43, 20.53], [-6.05, 4.28, 20.53], [-0.07, 2.85, 21.88], [-6.07, 0.0, 21.89], [-8.07, 0.1, 21.97], [-6.16, 4.13, 23.24], [-6.06, 1.28, 23.53], [-0.08, 5.5, 24.66], [-5.9, 2.85, 24.73], [-7.54, 2.32, 25.62], [-6.03, 4.64, 25.81], [-4.49, 2.26, 39.55], [-1.1, 5.12, 39.55], [-1.79, 2.26, 39.42], [-3.8, 5.11, 39.42], [-7.82, 2.26, 37.83], [-5.84, 5.11, 37.83], [-2.79, 3.68, 37.23], [-2.8, 0.83, 37.23], [-0.32, 5.11, 36.92], [-5.27, 2.26, 36.92], [-1.2, 2.26, 35.37], [-4.38, 5.11, 35.37], [-6.83, 3.69, 34.99], [-6.83, 0.83, 35.0], [-1.82, 5.11, 34.38], [-3.77, 2.26, 34.38], [-0.82, 2.25, 32.73], [-4.77, 5.11, 32.73], [-5.95, 2.26, 32.73], [-7.71, 5.12, 32.73], [-3.77, 2.25, 31.08], [-1.8, 5.11, 31.07], [-6.82, 3.69, 30.45], [-6.84, 0.84, 30.46], [-4.36, 5.11, 30.13], [-1.22, 2.27, 30.08], [-5.27, 2.25, 28.5], [-0.31, 5.12, 28.47], [-2.78, 3.68, 28.29], [-2.75, 0.84, 28.31], [-5.74, 5.11, 27.74], [-7.92, 2.3, 27.64]], "relaxed_positions_A": [[-2.02, 4.29, 6.53], [-4.04, 5.52, 7.61], [-2.02, 2.87, 7.75], [-4.04, 2.56, 7.69], [-2.02, 1.28, 8.94], [-2.02, 4.13, 9.29], [-4.03, 2.81, 10.56], [-2.02, 5.7, 10.53], [-4.03, 0.02, 10.54], [-2.02, 4.28, 11.97], [-2.02, 1.43, 11.97], [-4.03, 0.0, 13.39], [-2.02, 2.85, 13.39], [-4.03, 2.85, 13.39], [-2.02, 1.43, 14.82], [-2.02, 4.28, 14.82], [-4.03, 2.85, 16.25], [-2.02, 0.0, 16.25], [-4.03, 0.0, 16.25], [-2.02, 4.28, 17.67], [-2.02, 1.43, 17.67], [-4.03, 0.0, 19.1], [-2.02, 2.85, 19.1], [-4.03, 2.85, 19.1], [-2.02, 1.43, 20.53], [-2.02, 4.28, 20.53], [-3.94, 2.85, 21.93], [-2.0, 5.71, 21.99], [-4.04, 0.02, 21.89], [-1.95, 4.28, 23.33], [-1.95, 1.36, 23.58], [-3.98, 5.55, 24.44], [-2.29, 2.36, 25.61], [-4.03, 2.8, 24.62], [-3.66, 5.12, 26.91], [-6.05, 4.29, 6.53], [-0.0, 5.52, 7.61], [-6.05, 2.87, 7.75], [-0.0, 2.56, 7.69], [-6.05, 1.28, 8.94], [-6.05, 4.13, 9.29], [-0.0, 2.81, 10.56], [-6.05, 5.7, 10.53], [-8.07, 0.02, 10.54], [-6.05, 4.28, 11.97], [-6.05, 1.43, 11.97], [0.0, 0.0, 13.39], [-6.05, 2.85, 13.39], [0.0, 2.85, 13.39], [-6.05, 1.43, 14.82], [-6.05, 4.28, 14.82], [0.0, 2.85, 16.25], [-6.05, 0.0, 16.25], [0.0, 0.0, 16.25], [-6.05, 4.28, 17.67], [-6.05, 1.43, 17.67], [0.0, 0.0, 19.1], [-6.05, 2.85, 19.1], [0.0, 2.85, 19.1], [-6.05, 1.43, 20.53], [-6.05, 4.28, 20.53], [-0.09, 2.83, 21.95], [-6.07, -0.01, 21.92], [-8.06, 0.05, 21.9], [-6.17, 4.1, 23.22], [-6.08, 1.29, 23.49], [-0.1, 5.52, 24.66], [-5.92, 2.86, 24.78], [-7.6, 2.33, 25.55], [-6.03, 4.65, 25.76], [-4.49, 2.26, 39.53], [-1.11, 5.12, 39.53], [-1.79, 2.26, 39.4], [-3.81, 5.11, 39.4], [-7.83, 2.26, 37.81], [-5.84, 5.11, 37.81], [-2.8, 3.69, 37.21], [-2.8, 0.83, 37.21], [-0.32, 5.11, 36.9], [-5.27, 2.26, 36.9], [-1.21, 2.26, 35.35], [-4.39, 5.11, 35.35], [-6.83, 3.69, 34.97], [-6.83, 0.84, 34.98], [-1.82, 5.11, 34.37], [-3.77, 2.26, 34.37], [-0.82, 2.26, 32.71], [-4.77, 5.12, 32.71], [-5.95, 2.26, 32.71], [-7.71, 5.13, 32.71], [-3.77, 2.26, 31.06], [-1.81, 5.12, 31.03], [-6.84, 3.68, 30.41], [-6.83, 0.84, 30.42], [-4.36, 5.11, 30.11], [-1.22, 2.26, 30.03], [-5.28, 2.25, 28.45], [-0.33, 5.13, 28.45], [-2.81, 3.69, 28.26], [-2.81, 0.85, 28.26], [-5.74, 5.09, 27.71], [-7.89, 2.3, 27.63]], "largest_force_eV_per_A": 0.011}, "notes_on_the_results": {"warnings": ["KZnF₃'s bare levels, and so the dipole, are those of its partly filled plane, and may be far from a real surface's. So may the line-up, where the crystals hardly bond.", "The joined cell has rearranged, moving an atom of F in KZnF₃ by 2.0 Å, and another search could end elsewhere.", "The crystals have begun to react or mix, and the values include that. These atoms have lost at least half of their shortest bonds to their own crystal, and are bonded to the other: 1 Zn of KZnF₃ (from F to Sc) and 2 F of KZnF₃ (from Zn to Sc)."]}, "run_times": ["structure search with the learned potential PET-MAD and D3 (102 atoms): 391 s on 16 vCPUs (AMD EPYC).", "r²SCAN+rVV10 potentials and edges of a bulk crystal in our DFT code (5 atoms): 6 s on 16 vCPUs (AMD EPYC).", "HSE06 band edges of a bulk crystal in our DFT code (5 atoms): 7 s on 16 vCPUs (AMD EPYC).", "r²SCAN+rVV10 relaxation of a slab in our DFT code, 7 runs (32 to 102 atoms): 33 to 717 s each on 16 vCPUs (Intel Xeon).", "r²SCAN+rVV10 single point of a slab in our DFT code, 7 runs (32 to 102 atoms): 41 to 477 s each on 16 vCPUs (Intel Xeon)."]}